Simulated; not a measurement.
{"reaction": "Rh(CH2CHCH2)3 + SiCl4 → Rh(CH2CHCH2)2Cl + SiCl3CH2CHCH2", "what": "Exchange of ligands in the gas: CH2CHCH2 on Rh changes places with Cl on the Si of SiCl4.", "abbreviations": {"CH2CHCH2": "allyl"}, "about": "One reaction of two uncharged molecules in the gas. The first is a precursor for atomic layer or chemical vapour deposition, a fragment of one or the product of its earlier exchanges, and the other a co-reactant, etchant, by-product or radical that it may meet. Such reactions run where doses overlap, and are only analogues of those on a surface. The reaction was listed by rule, so the same pair may react faster in another way, and its molecules may never have been made. Each is taken as a monomer, though some, such as BH3 and many of Al's, dimerise. Formulas show which atoms are joined, and no multiple bonds.", "method": {"program": "PySCF 2.15.1, in Gaussian basis sets with density fitting. Elements beyond Kr have scalar-relativistic core potentials, and lighter ones no relativity.", "search": "The learned potential OrbMol-v2 searched each molecule's shapes, conformers and spins. It sought the path from random guesses with the bonds half made, and by drawing the free molecules together, and followed each saddle down on both sides. Isomers of one complex are taken to interconvert freely.", "structures": "The lowest few forms of each molecule and the lowest path's saddles were relaxed in ωB97X-D3(BJ), in def2-TZVP with def2-SVP on C and H. So were that path's intermediates, and the reactants' complex and the deepest one where the potential binds them by over 34 kJ/mol, in one whole spin. That functional also gave the harmonic vibrations (by finite differences), the dipoles, the Mayer bond orders and the Hirshfeld charges, whose free atoms are spherical, spin-restricted Hartree–Fock ones.", "energies": "Single points on those structures in def2-TZVPD, with no counterpoise correction. ωB97M-V is the main method, and each molecule has the spin that is lowest in it. Open shells are unrestricted, and so is a singlet saddle, pair's complex or molecule with a partly filled d shell, where ωB97X-D3(BJ) finds that lower. Those states were tested for stability only in that functional, from which the others start. The d⁰ molecules of Cr, Ru and Os were tested too, unless a doubt says otherwise, but are taken as open shells only where all four functionals prefer that by 8 kJ/mol or more, since exact exchange favours it. Other singlet molecules are restricted and untested. r²SCAN has no exact exchange, and usually puts barriers too low. Spin–orbit coupling is left out, but for the levels of free O, OH and halogen atoms, which are from separate first-order PBE0 runs in our DFT code.", "thermal_terms": "Ideal gases at 1 bar, of rigid rotors with unscaled harmonic vibrations, each in one conformer. The entropy of modes under about 100 cm⁻¹ is damped by Grimme's formula. All the methods share these terms.", "rates": "Transition-state theory from the free reactants over each saddle, with Eckart's tunnelling. That is in series with their meeting, as hard spheres 5 Å across, and with the products' parting, by detailed balance with such a meeting (or for a single product, with its falling apart at kT/h). They're forward rates, in the limit of high pressure, with any complex in a steady state. An error of 10 kJ/mol changes one eightfold at 300 °C. The shared entropies' error can be tenfold too, and isn't in the spread."}, "known_errors": ["Against measurements on small molecules, ωB97M-V missed three of our five marks. Its reaction enthalpies are off by 7 kJ/mol on average (8%) in 27 cases with no transition metal, which passed, and by 20 (24%) in 14 with one, which missed. Its 16 rates of abstraction are off threefold on average, which passed. Its 12 other rates are off twentyfold, and their changes between like cases by 106%, which missed. The worst are its only two of transition metals: Ti(NMe2)4 with NH3 is ten million times too slow, for no known reason, and Fe(CO)4 with H2, which changes spin, 20,000 times too fast. Its 20 activation energies are off by 7 kJ/mol (42%), which missed. In that order CCSD(T), which lacks that Ti case, is off by 6%, 16%, elevenfold, eightfold and 21%. Four more cases have no calculated rate. Nearly all the rates are of silanes and germanes, and none is of Mo, W, Ru, Rh or Ir, nor of an exchange between centres, a silylation, an addition to an oxo or a transfer of O.", "In 47 random cases with a rate, most of them small, a separate search from other random starts gave one over ten times higher in 1 (2%), by 300,000 times, and over ten times lower in 2.", "DFT refines only the potential's lowest saddle for a stage, unless that fails. "], "molecules": {"Rh(CH2CHCH2)3": {"spin": "singlet", "reacting_bonds": ["Rh–C 2.13 Å, order 0.49; summed over that group's 3 donor atoms, 1.77"], "charges_e": ["Rh +0.39"], "dipole_D": 0.42, "symmetry_number": 1}, "SiCl4": {"spin": "singlet", "reacting_bonds": ["Si–Cl 2.02 Å, order 1.25"], "charges_e": ["Si +0.34"], "dipole_D": 0.01, "symmetry_number": 12}, "Rh(CH2CHCH2)2Cl": {"search": "This form is from a further search, which started from a like molecule's form. It's 1 kJ/mol under the first search's in ωB97M-V, from which the path was sought.", "spin": "singlet", "reacting_bonds": ["Rh–Cl 2.35 Å, order 0.78"], "charges_e": ["Rh +0.38"], "dipole_D": 5.86, "symmetry_number": 1}, "SiCl3CH2CHCH2": {"spin": "singlet", "reacting_bonds": ["Si–C 1.85 Å, order 1.10"], "charges_e": ["Si +0.36"], "dipole_D": 1.86, "symmetry_number": 1}}, "reaction_enthalpy_at_298_K_kJ_mol": {"ωB97M-V": 25.3, "PW6B95-D3(BJ)": 24.2, "PBE0-D3(BJ)": 25.4, "r²SCAN-D4": 32.0, "range": "7.8 kJ/mol, 29% of their mean size", "signs": "agree"}, "of_which_zero_point_kJ_mol": -3.2, "reaction_entropy_at_298_K_J_mol_K": 54.8, "ωB97M-V_reaction_free_energy_at_1_bar_kJ_mol": {"100 °C": 5.7, "200 °C": 1.6, "300 °C": -2.4, "400 °C": -6.1}, "paths": [{"whole_spin": "singlet", "tries": 256, "path": "The lowest found. A lower one may exist.", "stages": [{"imaginary_mode_cm-1": "204i", "enthalpy_over_the_free_reactants_at_298_K_kJ_mol": {"ωB97M-V": 105.7, "PW6B95-D3(BJ)": 97.4, "PBE0-D3(BJ)": 98.3, "r²SCAN-D4": 102.7, "range": "8.3 kJ/mol, 8% of their mean size", "signs": "agree"}, "of_which_zero_point_kJ_mol": 2.8, "entropy_at_298_K_J_mol_K": -181.6, "parting": ["Rh–C 2.16 Å, order 0.68; summed over that group's 3 donor atoms, 0.78", "Si–Cl 2.08 Å, order 1.02"], "forming": ["Rh–Cl 2.50 Å, order 0.35", "Si–C 2.63 Å, order 0.32"], "charge_on_the_first_reactants_atoms_e": 0.02, "structure_Å": "Rh 0.00 0.00 0.00; C -1.78 0.71 3.26; H -1.16 0.06 3.88; H -2.37 1.47 3.79; C -2.13 0.35 1.99; H -2.85 1.00 1.48; C -1.61 -0.77 1.22; H -2.36 -1.14 0.51; H -1.24 -1.57 1.87; C -0.39 -1.44 -1.44; H -1.21 -2.08 -1.10; H -0.48 -1.12 -2.48; C 0.94 -1.66 -0.92; H 1.81 -1.41 -1.52; C 1.07 -1.90 0.45; H 2.07 -1.85 0.90; H 0.33 -2.49 0.99; C -1.27 1.49 -0.99; H -2.03 2.04 -0.43; H -1.63 0.95 -1.87; C 0.06 1.96 -0.93; H 0.29 2.75 -0.21; C 1.13 1.22 -1.47; H 1.00 0.69 -2.42; H 2.15 1.55 -1.26; Cl 1.47 4.04 2.58; Si 0.00 2.61 2.91; Cl -0.04 2.57 4.94; Cl 1.03 1.02 2.04; Cl -1.55 3.55 1.97"}], "lowest_complexes_found": [{"what": "the products' complex", "enthalpy_over_the_free_reactants_at_298_K_kJ_mol": {"ωB97M-V": -35.8, "PW6B95-D3(BJ)": -32.1, "PBE0-D3(BJ)": -34.4, "r²SCAN-D4": -32.0, "range": "3.8 kJ/mol, 11% of their mean size", "signs": "agree"}, "entropy_at_298_K_J_mol_K": -163.5, "parting": ["Rh–C 2.33 Å, order 0.43; summed over that group's 3 donor atoms, 0.82", "Si–Cl 4.79 Å, order 0.00"], "forming": ["Rh–Cl 2.43 Å, order 0.74", "Si–C 1.85 Å, order 1.11"], "charge_on_the_first_reactants_atoms_e": 0.35}]}], "rates": {"°C": [100, 200, 300, 400], "log10_rate_constant_cm3_per_molecule_and_s": {"ωB97M-V": [-30.8, -27.6, -25.5, -24.0], "PW6B95-D3(BJ)": [-29.6, -26.7, -24.7, -23.3], "PBE0-D3(BJ)": [-29.8, -26.8, -24.8, -23.4], "r²SCAN-D4": [-30.4, -27.3, -25.2, -23.7], "range": [1.2, 0.9, 0.8, 0.7]}, "ωB97M-V_log10_chance_per_collision": [-21.2, -18.0, -15.9, -14.5], "ωB97M-V_limited_at_300_°C_by": "a saddle", "ωB97M-V_tunnelling_factor_at_the_highest_saddle": [1.0, 1.0, 1.0, 1.0]}, "doubts": ["Some of these results are doubtful; see the notes after them."], "notes_on_the_results": {"doubts": ["On the potential the singlet saddle's descent towards the reactants stops in a strained form, about 70 kJ/mol over them. The way between the two wasn't sought, so the barrier may be higher."]}, "run_times": ["search over shapes, conformers and spins, with the learned potential OrbMol-v2 (25 atoms): 241 s on 16 vCPUs (AMD EPYC).", "ωB97X-D3(BJ) relaxations and vibrations, and single points in four functionals, in PySCF, 4 runs (5 to 25 atoms): 105 to 2,402 s each on 8 vCPUs (AMD EPYC, Intel Xeon).", "search over shapes, conformers and spins, with the learned potential OrbMol-v2, 3 runs (5 to 18 atoms): 10 to 105 s each on 4 vCPUs (Intel Xeon).", "search for a reaction's path, with the learned potential OrbMol-v2, 2 runs (30 atoms): 2,296 to 2,849 s each on 16 vCPUs (AMD EPYC).", "ωB97X-D3(BJ) saddle search and vibrations, and single points in four functionals, in PySCF (30 atoms): 3,236 s on 32 vCPUs (Intel Xeon).", "ωB97X-D3(BJ) relaxation of a complex, its vibrations, and single points in four functionals, in PySCF (30 atoms): 4,522 s on 32 vCPUs (AMD EPYC).", "ωB97X-D3(BJ) relaxations and vibrations, and single points in four functionals, in PySCF (18 atoms): 828 s on 16 vCPUs (AMD EPYC)."]}